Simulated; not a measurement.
{"formula": "LiRa4Bi3O12", "space_group": "Im-3m", "property": "band gap", "method": {"name": "HSE06, without phonons or spin–orbit coupling, but for the values that name the coupling", "program": "dft", "known_error": "In our tests on 150 semiconductors to which it gave 1 to 4 eV, HSE06 missed the measured gap by 0.3 eV on average, and was up to about 1 eV too narrow in ionic ones."}, "notes": ["Whether the gap is direct is left open, since the calculated cell is nearly 4 copies of a smaller one, whose bands it folds together.", "The change that spin–orbit coupling makes to the gap is from HSE06 made self-consistent with it.", "The remaining notes are on the crystal's structure and ground state.", "Nearly all the compounds of Ra from which the hull is built are copies of like elements' compounds, so a missing competing phase is likelier than usual."], "structure": {"cell": {"a": 8.614}, "sites": [["Li", "2a", 0, 0, 0], ["Ra", "8c", 0.25, 0.25, 0.25], ["Bi", "6b", 0, 0.5, 0.5], ["O", "12d", 0.25, 0, 0.5], ["O", "12e", 0.2652, 0, 0]], "relaxed_in": "r²SCAN", "starting_structure": "a guess, made by putting other elements into another crystal's structure, with its cell estimated from like compounds, by learned potentials and a fit to DFT's volumes"}, "values": {"band_gap_eV": 1.8, "gap_type": null, "least_direct_gap_eV": null, "band_gap_with_spin_orbit_eV": 1.81}, "ground_state": {"method": "r²SCAN", "program": "dft", "energy_above_hull_meV_per_atom": 0, "band_gap_eV": 0.86, "band_gap_with_spin_orbit_eV": 0.89, "magnetic_order": "none"}, "notes_on_the_results": {"notes": ["The coupling changes the ground state's gap by at most a third, and on average narrows its direct gaps by under a third of the least one, so the bands are taken not to be inverted by it."]}, "run_times": {"this_property": ["HSE06 single point (20 atoms, 32 k-points): 41 s on 16 vCPUs (Intel Xeon).", "HSE06+SOC single point (20 atoms, 32 k-points): 32 min on 32 vCPUs (Intel Xeon).", "Together these used 17 vCPU-hours."]}}